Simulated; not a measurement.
{"formula": "Sc5Ga2As2", "space_group": "Cmce", "property": "plasma frequency and Fermi velocity", "method": {"name": "r²SCAN", "program": "The DFT code and BoltzTraP2 26.3.1", "known_error": "In our tests on 28 metals, its plasma frequencies missed the measured ones by 13% in the median and were mostly too high, most of all in the magnets Fe and FeSn, at 1.7 and 2.6 times the measured."}, "notes": ["BoltzTraP2 interpolated the bands from 688 irreducible k-points. The sums over the Fermi surface are at 300 K, without spin–orbit coupling. The plasma frequency is Drude's, unscreened. All electrons are taken to have one mean free path λ, which isn't calculated. Correlations that make electrons heavier are left out.", "These are the figures of the magnetic order that is given, and can change much with that order."], "caution": "The crystal's structure or ground state is in some doubt; see the notes after the results.", "structure": {"cell": {"a": 13.852, "b": 7.206, "c": 7.217}, "sites": [["Sc", "4a", 0, 0, 0], ["Sc", "16g", 0.1376, 0.1698, 0.3346], ["Ga", "8f", 0, 0.1264, 0.6259], ["As", "8d", 0.202, 0, 0]], "relaxed_in": "r²SCAN", "starting_structure": "a guess, made by putting other elements into another crystal's structure, and relaxing or resizing it with learned potentials"}, "values": {"plasma_frequency_eV": 1.4, "rms_fermi_velocity_1e5_m_per_s": 1.68, "resistivity_times_mean_free_path_1e-16_ohm_m2": 47.1, "lowest_plasma_frequency_eV": 1.21, "highest_plasma_frequency_eV": 1.51, "resistivity_times_mean_free_path_along_best_axis_1e-16_ohm_m2": 39.8, "resistivity_times_mean_free_path_along_worst_axis_1e-16_ohm_m2": 59.4, "spin_polarisation_of_current_percent": 75}, "ground_state": {"method": "r²SCAN", "program": "dft", "energy_above_hull_meV_per_atom": 0, "magnetic_order": "ferromagnetic", "kind_of_order_is_decided_in_this_method": false}, "notes_on_the_results": {"notes": ["The plasma frequency is 1.51 eV along c, 1.45 along b and 1.21 along a, with a root mean square of 1.40.", "The resistivity times λ is 39.8 × 10⁻¹⁶ Ω m² along c, 46.1 along b and 59.4 along a, with a harmonic mean of 47.1.", "The mean plasma frequency is 1.31 eV for the majority spin and 0.50 eV for the minority spin, which add in squares. In these sums the two spins have 0.42 and 0.11 states per eV and atom, with root-mean-square velocities of 1.77 and 1.28 × 10⁵ m/s. With one relaxation time, the current's spin polarisation is 75%, in favour of the majority spin.", "The remaining notes are on the crystal's structure and ground state.", "The magnetic order is undecided, since the lowest states are too close to rank with confidence. DFT often gives a metal weak moments that the real one lacks, so this one's may not be real."]}, "run_times": {"this_property": ["r²SCAN single point with band energies, 8 runs (18 atoms, 300 k-points, spin-polarised): from 50 s (bands at 42 k-points) to 2.0 min (bands at 320 k-points) on 16 vCPUs (AMD EPYC), summing to 12 min.", "BoltzTraP2, band interpolation and Boltzmann transport, 4 runs (18 atoms): from 4 s (15 bands, 42 irreducible k-points) to 8 s (16 bands, 688 irreducible k-points) on 4 vCPUs (AMD EPYC), summing to 22 s.", "Together these used 3.2 vCPU-hours."]}}